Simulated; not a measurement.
{"series": "Wet etching by OH⁻, with 3 further water molecules: Ge–H, with H or SiH₃ on the centre", "what_changes": "the number of SiH₃ groups on the centre", "about": "These values are gathered from the members' own records, and the series may have further members that aren't given here. A pair of members is compared in the methods that have both. The methods disagree on it if two put it in opposite orders, each by more than any stated margin, and it's otherwise too close to tell if one is within that margin. Signs are counted likewise. A percentage is null where the mean size is within the margin. Agreement between methods doesn't show that they're right.", "quantities": [{"quantity": "the free-energy barrier at 25 °C, in kJ/mol, as the largest rise from the separate reactants, their complex or an intermediate", "methods_and_checks": ["Each cluster is a free molecule, whose name gives the bond that breaks after a dash, or as atoms 1 and 2 of its SMILES, and one step's rate isn't a film's etch rate. The functionals' values are def2-TZVPD single points by PySCF 2.15.1, in SMD water unless another continuum is named, on B3LYP-D4's structures, which a learned potential proposed, and with B3LYP-D4's vibrations. Any CCSD(T) is Psi4 1.11's DLPNO, with MP2's correction to the basis limit and ωB97M-V's solvation. The separate reactants are the cluster alone, and the etchant with its waters, each at 1 mol/L but for water, which is pure. Every method's barrier is along the path whose top is the lowest found by ωB97M-V, though it may start from a minimum beside that path, and every method's highest free energy is on that same path, which needn't be the lowest by the other methods. These calculations missed their check against measurements. ωB97M-V's barriers are 13 kJ/mol (17%) off on average for molecules in water, and order 49 of 53 clearly different pairs rightly, but its differences are about as far off as the measured ones are large. Against films' etch rates it's 27 kJ/mol (30%) off for Si, Ge and their compounds, and 44 (54%) too low for metals' oxides. It orders only 24 of 35 clear pairs of films rightly, and wrongly makes nitride faster than silica in dilute HF, and Ge slower than Si in H₂O₂.", "Water's own path also runs in such a bath, so a barrier above water's doesn't mean that this etchant slows the step."], "members": [{"member": "GeH₃–H", "note": "Associative. Its record lists a doubt.", "ωB97M-V": 117.3, "PBE0-D3(BJ)": 119.1, "r²SCAN-D4": 116.5, "LC-ωPBE-D3(BJ)": 124.5, "CCSD(T)": 128.8, "ωB97M-V in C-PCM": 116.2}, {"member": "GeH₂(SiH₃)–H", "note": "Direct.", "ωB97M-V": 120.5, "PBE0-D3(BJ)": 121.8, "r²SCAN-D4": 119.2, "LC-ωPBE-D3(BJ)": 127.3, "CCSD(T)": 132.9, "ωB97M-V in C-PCM": 121.9}, {"member": "GeH(SiH₃)₂–H", "note": "Direct.", "ωB97M-V": 125.5, "PBE0-D3(BJ)": 119.6, "r²SCAN-D4": 113.2, "LC-ωPBE-D3(BJ)": 129.9, "CCSD(T)": 139.5, "ωB97M-V in C-PCM": 128.1}, {"member": "Ge(SiH₃)₃–H", "note": "Direct.", "ωB97M-V": 125.5, "PBE0-D3(BJ)": 119.3, "r²SCAN-D4": 113.0, "LC-ωPBE-D3(BJ)": 130.2, "ωB97M-V in C-PCM": 128.5}], "agreement": {"margin": 4.0, "all methods": {"on_each_member's_sign": {"agree": 4, "disagree": 0}, "on_each_pair's_order": {"agree": 0, "disagree": 2, "too_close_to_tell": 4}}, "PBE0-D3(BJ) against ωB97M-V": {"on_each_member's_sign": {"agree": 4, "disagree": 0}, "on_each_pair's_order": {"agree": 0, "disagree": 0, "too_close_to_tell": 6}, "mean_difference": -2.25, "mean_absolute_difference_as_percent_of_the_mean_size": 3.1, "mean_absolute_difference_in_changes_between_members_as_percent_of_their_mean_size": 105.4}, "r²SCAN-D4 against ωB97M-V": {"on_each_member's_sign": {"agree": 4, "disagree": 0}, "on_each_pair's_order": {"agree": 0, "disagree": 2, "too_close_to_tell": 4}, "mean_difference": -6.72, "mean_absolute_difference_as_percent_of_the_mean_size": 5.5, "mean_absolute_difference_in_changes_between_members_as_percent_of_their_mean_size": 155.7}, "LC-ωPBE-D3(BJ) against ωB97M-V": {"on_each_member's_sign": {"agree": 4, "disagree": 0}, "on_each_pair's_order": {"agree": 2, "disagree": 0, "too_close_to_tell": 4}, "mean_difference": 5.77, "mean_absolute_difference_as_percent_of_the_mean_size": 4.7, "mean_absolute_difference_in_changes_between_members_as_percent_of_their_mean_size": 35.5}, "ωB97M-V in C-PCM against ωB97M-V": {"on_each_member's_sign": {"agree": 4, "disagree": 0}, "on_each_pair's_order": {"agree": 4, "disagree": 0, "too_close_to_tell": 2}, "mean_difference": 1.48, "mean_absolute_difference_as_percent_of_the_mean_size": 1.7, "mean_absolute_difference_in_changes_between_members_as_percent_of_their_mean_size": 45.6}, "CCSD(T) against ωB97M-V": {"on_each_member's_sign": {"agree": 3, "disagree": 0}, "on_each_pair's_order": {"agree": 2, "disagree": 0, "too_close_to_tell": 1}, "mean_difference": 12.6, "mean_absolute_difference_as_percent_of_the_mean_size": 10.4, "mean_absolute_difference_in_changes_between_members_as_percent_of_their_mean_size": 30.5}}}, {"quantity": "the path's highest free energy above the separate reactants at 25 °C, in kJ/mol", "methods_and_checks": ["Each cluster is a free molecule, whose name gives the bond that breaks after a dash, or as atoms 1 and 2 of its SMILES, and one step's rate isn't a film's etch rate. The functionals' values are def2-TZVPD single points by PySCF 2.15.1, in SMD water unless another continuum is named, on B3LYP-D4's structures, which a learned potential proposed, and with B3LYP-D4's vibrations. Any CCSD(T) is Psi4 1.11's DLPNO, with MP2's correction to the basis limit and ωB97M-V's solvation. The separate reactants are the cluster alone, and the etchant with its waters, each at 1 mol/L but for water, which is pure. Every method's barrier is along the path whose top is the lowest found by ωB97M-V, though it may start from a minimum beside that path, and every method's highest free energy is on that same path, which needn't be the lowest by the other methods. These calculations missed their check against measurements. ωB97M-V's barriers are 13 kJ/mol (17%) off on average for molecules in water, and order 49 of 53 clearly different pairs rightly, but its differences are about as far off as the measured ones are large. Against films' etch rates it's 27 kJ/mol (30%) off for Si, Ge and their compounds, and 44 (54%) too low for metals' oxides. It orders only 24 of 35 clear pairs of films rightly, and wrongly makes nitride faster than silica in dilute HF, and Ge slower than Si in H₂O₂.", "Water's own path also runs in such a bath, so a barrier above water's doesn't mean that this etchant slows the step."], "members": [{"member": "GeH₃–H", "ωB97M-V": 117.3, "PBE0-D3(BJ)": 119.1, "r²SCAN-D4": 116.5, "LC-ωPBE-D3(BJ)": 124.5, "CCSD(T)": 128.8, "ωB97M-V in C-PCM": 116.2}, {"member": "GeH₂(SiH₃)–H", "ωB97M-V": 120.5, "PBE0-D3(BJ)": 121.8, "r²SCAN-D4": 119.2, "LC-ωPBE-D3(BJ)": 127.3, "CCSD(T)": 132.9, "ωB97M-V in C-PCM": 121.9}, {"member": "GeH(SiH₃)₂–H", "ωB97M-V": 125.5, "PBE0-D3(BJ)": 119.6, "r²SCAN-D4": 113.2, "LC-ωPBE-D3(BJ)": 129.9, "CCSD(T)": 139.5, "ωB97M-V in C-PCM": 128.1}, {"member": "Ge(SiH₃)₃–H", "ωB97M-V": 125.5, "PBE0-D3(BJ)": 119.3, "r²SCAN-D4": 113.0, "LC-ωPBE-D3(BJ)": 130.2, "ωB97M-V in C-PCM": 128.5}], "agreement": {"margin": 4.0, "all methods": {"on_each_member's_sign": {"agree": 4, "disagree": 0}, "on_each_pair's_order": {"agree": 0, "disagree": 2, "too_close_to_tell": 4}}, "PBE0-D3(BJ) against ωB97M-V": {"on_each_member's_sign": {"agree": 4, "disagree": 0}, "on_each_pair's_order": {"agree": 0, "disagree": 0, "too_close_to_tell": 6}, "mean_difference": -2.25, "mean_absolute_difference_as_percent_of_the_mean_size": 3.1, "mean_absolute_difference_in_changes_between_members_as_percent_of_their_mean_size": 105.4}, "r²SCAN-D4 against ωB97M-V": {"on_each_member's_sign": {"agree": 4, "disagree": 0}, "on_each_pair's_order": {"agree": 0, "disagree": 2, "too_close_to_tell": 4}, "mean_difference": -6.72, "mean_absolute_difference_as_percent_of_the_mean_size": 5.5, "mean_absolute_difference_in_changes_between_members_as_percent_of_their_mean_size": 155.7}, "LC-ωPBE-D3(BJ) against ωB97M-V": {"on_each_member's_sign": {"agree": 4, "disagree": 0}, "on_each_pair's_order": {"agree": 2, "disagree": 0, "too_close_to_tell": 4}, "mean_difference": 5.77, "mean_absolute_difference_as_percent_of_the_mean_size": 4.7, "mean_absolute_difference_in_changes_between_members_as_percent_of_their_mean_size": 35.5}, "ωB97M-V in C-PCM against ωB97M-V": {"on_each_member's_sign": {"agree": 4, "disagree": 0}, "on_each_pair's_order": {"agree": 4, "disagree": 0, "too_close_to_tell": 2}, "mean_difference": 1.48, "mean_absolute_difference_as_percent_of_the_mean_size": 1.7, "mean_absolute_difference_in_changes_between_members_as_percent_of_their_mean_size": 45.6}, "CCSD(T) against ωB97M-V": {"on_each_member's_sign": {"agree": 3, "disagree": 0}, "on_each_pair's_order": {"agree": 2, "disagree": 0, "too_close_to_tell": 1}, "mean_difference": 12.6, "mean_absolute_difference_as_percent_of_the_mean_size": 10.4, "mean_absolute_difference_in_changes_between_members_as_percent_of_their_mean_size": 30.5}}}]}